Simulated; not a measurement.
{"series": "Al clusters on W(110)", "what_changes": "the number of atoms", "about": "These values are gathered from the members' own records, and the series may have further members that aren't given here. A pair of members is compared in the methods that have both. The methods disagree on it if two put it in opposite orders, each by more than any stated margin, and it's otherwise too close to tell if one is within that margin. Signs are counted likewise. A percentage is null where the mean size is within the margin. Agreement between methods doesn't show that they're right.", "quantities": [{"quantity": "binding of the last atom, against a lone adatom, in eV", "methods_and_checks": ["Slab DFT in our DFT code, on the lowest flat and heaped clusters that a search with learned potentials and DFT found. Each semilocal method relaxed those, and any hybrid's or VASP's values are single points. A positive binding is a gain. One that breaks or much stretches a bond of the slab counts as reacted, and is used only where no other was found, or where most clusters react. A cluster is heaped if an atom sits on top of others, or stands over 1.2 Å above one and clearly further from the slab, so an upright one counts. Any other is called flat, and can be tilted, puckered or even three-dimensional. Either may be a saddle. This method missed our own marks against measurements. In r²SCAN+rVV10, dimers' binding on metals had a median error of 47% (0.09 eV; always guessing the measured median gives 34%), too strong in 6 of 14, with the right sign in 10 of 11 changes over 0.1 eV. Lone atoms' binding, nearly all on metals, had a median error of 26% (0.53 eV; always guessing the measured median gives 15%), too strong in 21 of 26, with the right sign in 48 of 62 changes over 0.1 eV. Whether the flat cluster of six is the lower gave the observed wetting in 50 of 59 pairs, and wrongly said 'wets' in 9 and 'does not wet' in 0, while guessing that metals alone are wetted gets 50. No nitride, silica or passivated face was among these. The search can miss a form's lowest cluster, and the slab, its mesh or a sheet's cell can be too small. A search of twice the effort from another seed, on 25 random pairs whose surface mostly stays intact, ended over 0.1 eV lower for 8 of 129 structures and as much higher for 1 (by at most 1.2 eV, or 11% of that one's binding against free atoms). It found 6 forms that the first hadn't, and missed 3. With a denser mesh (and a metal one layer thicker) or a wider sheet, the binding per atom of 12 clusters of four against free atoms moved by at most 0.09 eV (2%). Heaped less flat moved by at most 0.11 eV (10% of its mean size), but for one case whose new search missed the lowest heap, by 2.0 eV."], "members": [{"member": "2 atoms", "r²SCAN+rVV10": 0.36, "RPBE": 0.34, "PBEsol": 0.37}, {"member": "3 atoms", "r²SCAN+rVV10": 0.39, "RPBE": 0.38, "PBEsol": 0.42}, {"member": "4 atoms", "r²SCAN+rVV10": 0.57, "RPBE": 0.52, "PBEsol": 0.56}, {"member": "5 atoms", "r²SCAN+rVV10": 0.38, "RPBE": 0.36, "PBEsol": 0.4}, {"member": "6 atoms", "r²SCAN+rVV10": 0.45, "RPBE": 0.41, "PBEsol": 0.47}], "agreement": {"margin": 0.05, "all methods": {"on_each_member's_sign": {"agree": 5, "disagree": 0}, "on_each_pair's_order": {"agree": 5, "disagree": 0, "too_close_to_tell": 5}}, "RPBE against r²SCAN+rVV10": {"on_each_member's_sign": {"agree": 5, "disagree": 0}, "on_each_pair's_order": {"agree": 5, "disagree": 0, "too_close_to_tell": 5}, "mean_difference": -0.028, "mean_absolute_difference_as_percent_of_the_mean_size": 6.5, "mean_absolute_difference_in_changes_between_members_as_percent_of_their_mean_size": 20.4}, "PBEsol against r²SCAN+rVV10": {"on_each_member's_sign": {"agree": 5, "disagree": 0}, "on_each_pair's_order": {"agree": 6, "disagree": 0, "too_close_to_tell": 4}, "mean_difference": 0.014, "mean_absolute_difference_as_percent_of_the_mean_size": 4.2, "mean_absolute_difference_in_changes_between_members_as_percent_of_their_mean_size": 18.4}}}, {"quantity": "energy per atom over the bulk metal, in eV", "methods_and_checks": ["Slab DFT in our DFT code, on the lowest flat and heaped clusters that a search with learned potentials and DFT found. Each semilocal method relaxed those, and any hybrid's or VASP's values are single points. A positive binding is a gain. One that breaks or much stretches a bond of the slab counts as reacted, and is used only where no other was found, or where most clusters react. A cluster is heaped if an atom sits on top of others, or stands over 1.2 Å above one and clearly further from the slab, so an upright one counts. Any other is called flat, and can be tilted, puckered or even three-dimensional. Either may be a saddle. This method missed our own marks against measurements. In r²SCAN+rVV10, dimers' binding on metals had a median error of 47% (0.09 eV; always guessing the measured median gives 34%), too strong in 6 of 14, with the right sign in 10 of 11 changes over 0.1 eV. Lone atoms' binding, nearly all on metals, had a median error of 26% (0.53 eV; always guessing the measured median gives 15%), too strong in 21 of 26, with the right sign in 48 of 62 changes over 0.1 eV. Whether the flat cluster of six is the lower gave the observed wetting in 50 of 59 pairs, and wrongly said 'wets' in 9 and 'does not wet' in 0, while guessing that metals alone are wetted gets 50. No nitride, silica or passivated face was among these. The search can miss a form's lowest cluster, and the slab, its mesh or a sheet's cell can be too small. A search of twice the effort from another seed, on 25 random pairs whose surface mostly stays intact, ended over 0.1 eV lower for 8 of 129 structures and as much higher for 1 (by at most 1.2 eV, or 11% of that one's binding against free atoms). It found 6 forms that the first hadn't, and missed 3. With a denser mesh (and a metal one layer thicker) or a wider sheet, the binding per atom of 12 clusters of four against free atoms moved by at most 0.09 eV (2%). Heaped less flat moved by at most 0.11 eV (10% of its mean size), but for one case whose new search missed the lowest heap, by 2.0 eV."], "members": [{"member": "2 atoms", "r²SCAN+rVV10": -0.73, "RPBE": -0.58, "PBEsol": -0.61}, {"member": "3 atoms", "r²SCAN+rVV10": -0.8, "RPBE": -0.65, "PBEsol": -0.69}, {"member": "4 atoms", "r²SCAN+rVV10": -0.87, "RPBE": -0.72, "PBEsol": -0.77}, {"member": "5 atoms", "r²SCAN+rVV10": -0.88, "RPBE": -0.73, "PBEsol": -0.78}, {"member": "6 atoms", "r²SCAN+rVV10": -0.9, "RPBE": -0.75, "PBEsol": -0.8}], "agreement": {"margin": 0.04, "all methods": {"on_each_member's_sign": {"agree": 5, "disagree": 0}, "on_each_pair's_order": {"agree": 7, "disagree": 0, "too_close_to_tell": 3}}, "RPBE against r²SCAN+rVV10": {"on_each_member's_sign": {"agree": 5, "disagree": 0}, "on_each_pair's_order": {"agree": 7, "disagree": 0, "too_close_to_tell": 3}, "mean_difference": 0.15, "mean_absolute_difference_as_percent_of_the_mean_size": 17.9, "mean_absolute_difference_in_changes_between_members_as_percent_of_their_mean_size": 0.0}, "PBEsol against r²SCAN+rVV10": {"on_each_member's_sign": {"agree": 5, "disagree": 0}, "on_each_pair's_order": {"agree": 7, "disagree": 0, "too_close_to_tell": 3}, "mean_difference": 0.106, "mean_absolute_difference_as_percent_of_the_mean_size": 12.7, "mean_absolute_difference_in_changes_between_members_as_percent_of_their_mean_size": 11.9}}}, {"quantity": "heaped less flat, for the whole cluster (positive if flat is lower), in eV", "methods_and_checks": ["Slab DFT in our DFT code, on the lowest flat and heaped clusters that a search with learned potentials and DFT found. Each semilocal method relaxed those, and any hybrid's or VASP's values are single points. A positive binding is a gain. One that breaks or much stretches a bond of the slab counts as reacted, and is used only where no other was found, or where most clusters react. A cluster is heaped if an atom sits on top of others, or stands over 1.2 Å above one and clearly further from the slab, so an upright one counts. Any other is called flat, and can be tilted, puckered or even three-dimensional. Either may be a saddle. This method missed our own marks against measurements. In r²SCAN+rVV10, dimers' binding on metals had a median error of 47% (0.09 eV; always guessing the measured median gives 34%), too strong in 6 of 14, with the right sign in 10 of 11 changes over 0.1 eV. Lone atoms' binding, nearly all on metals, had a median error of 26% (0.53 eV; always guessing the measured median gives 15%), too strong in 21 of 26, with the right sign in 48 of 62 changes over 0.1 eV. Whether the flat cluster of six is the lower gave the observed wetting in 50 of 59 pairs, and wrongly said 'wets' in 9 and 'does not wet' in 0, while guessing that metals alone are wetted gets 50. No nitride, silica or passivated face was among these. The search can miss a form's lowest cluster, and the slab, its mesh or a sheet's cell can be too small. A search of twice the effort from another seed, on 25 random pairs whose surface mostly stays intact, ended over 0.1 eV lower for 8 of 129 structures and as much higher for 1 (by at most 1.2 eV, or 11% of that one's binding against free atoms). It found 6 forms that the first hadn't, and missed 3. With a denser mesh (and a metal one layer thicker) or a wider sheet, the binding per atom of 12 clusters of four against free atoms moved by at most 0.09 eV (2%). Heaped less flat moved by at most 0.11 eV (10% of its mean size), but for one case whose new search missed the lowest heap, by 2.0 eV."], "members": [{"member": "3 atoms", "r²SCAN+rVV10": 2.1, "RPBE": 1.68}, {"member": "4 atoms", "r²SCAN+rVV10": 1.65, "RPBE": 1.3, "PBEsol": 1.56}, {"member": "5 atoms", "r²SCAN+rVV10": 0.99, "RPBE": 0.77, "PBEsol": 0.96}, {"member": "6 atoms", "r²SCAN+rVV10": 1.18, "RPBE": 0.93, "PBEsol": 1.14}], "agreement": {"margin": 0.05, "all methods": {"on_each_member's_sign": {"agree": 4, "disagree": 0}, "on_each_pair's_order": {"agree": 6, "disagree": 0}}, "RPBE against r²SCAN+rVV10": {"on_each_member's_sign": {"agree": 4, "disagree": 0}, "on_each_pair's_order": {"agree": 6, "disagree": 0}, "mean_difference": -0.31, "mean_absolute_difference_as_percent_of_the_mean_size": 20.9, "mean_absolute_difference_in_changes_between_members_as_percent_of_their_mean_size": 18.4}, "PBEsol against r²SCAN+rVV10": {"on_each_member's_sign": {"agree": 3, "disagree": 0}, "on_each_pair's_order": {"agree": 3, "disagree": 0}, "mean_difference": -0.0533, "mean_absolute_difference_as_percent_of_the_mean_size": 4.2, "mean_absolute_difference_in_changes_between_members_as_percent_of_their_mean_size": 9.1}}}]}